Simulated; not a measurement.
{"material": "I4/mcm Pt₃Ge(112) on R-3m KLaO₂(10-14)", "family": "metals on semiconductors and insulators", "design": {"substrate": "KLaO2", "film": "Pt3Ge", "fit": 1}, "method": "One abrupt interface between two stoichiometric slabs in vacuum, at 0 K, with the film strained to the substrate. Indices are on the axes of each space group's standard setting. Each crystal was relaxed beforehand in r²SCAN+rVV10 in VASP. The learned potential PET-MAD ranked its faces and endings, and with D3 chose the arrangement, and but for magnetic metals and some other magnets set the film's thinning and inner displacements and each slab's far face, which DFT holds as they are. r²SCAN+rVV10 in our DFT code (PAW, 480 eV, dipole correction) relaxed up to 6 Å on each side of the interface, and the same atoms of each slab alone, for up to three pairs of endings. The values are those of the pair with the highest work of separation less the cost of its two cuts, which is the potential's less what the bare slabs gain in DFT. Band edges are those of the unstrained bulk crystals in HSE06, plus any spin–orbit shift from r²SCAN in VASP, lined up by the atoms' potentials in each slab's middle, and followed to the interface along any field there.", "check_against_measurements": {"summary": "The barriers were compared with published measurements on 249 pairs, whatever face was measured and with a pair's two barriers related by its measured gap, and were 0.45 eV off for electrons and 0.53 for holes (root mean square), with the largest misses on wide gaps. Their differences between two substrates under one metal beat predicting none, though for electrons only narrowly without the gaps of over 5 eV, but those between two metals on one substrate didn't: they were 0.44 eV off against 0.38, though 70% of those measured at 0.2 eV or more had the right sign. The works were compared with those of 62 pairs, mostly from liquid drops on ceramics or glass and then raised by 28% (the median by which the solid metals' calculated surface energies exceed their liquids' measured surface tensions), and were 0.76 J/m² too high on average, most of all on nitrides, SiC and diamond, and their differences were worse than predicting none (1.04 against 0.54 J/m²). The dipole is unchecked. Where two metals' barriers were calculated to differ by 0.65 eV or more, the measured difference was typically a third of that, so a ranking of metals is the calculation's, and may not hold in real contacts. The 25 electron barriers that were calculated at 0.6 eV or less, with 1.5 eV or more for holes, were 0.5 eV too low on average. About a fifth of the library was added after this comparison: most of its magnets, ordered alloys and semimetals, every crystal of over 24 atoms, and those with Pr, Nd or a noble gas. Eleven electron barriers with those metals, seven of them Cr's, were then 0.77 eV off, or 0.43 without Cr on BN, which was 2.2 eV too low. Three more were stopped unfinished.", "properties": {"electron barrier": {"bar": "missed, with an error in a change of substrate of 0.63 eV, against a bar of 0.40 and 1.31 for predicting no change", "least_change_taken_as_resolved": "0.65 eV"}, "hole barrier": {"bar": "missed, with an error in a change of substrate of 0.80 eV, against a bar of 0.40 and 1.71 for predicting no change", "least_change_taken_as_resolved": "0.8 eV"}}, "failed": {"a barrier's change between two metals on one substrate": "an error of 0.44 eV, against a bar of 0.40 and 0.38 for predicting no change", "work of separation": "an error in a change of 1.04 J/m², against a bar of 0.45 and 0.54 for predicting no change"}}, "known_limit": "Against measurements of liquid metals on crystals with a gap, this method's works of separation did worse than predicting no change. They are those of ideal, clean faces, and can be many times the measured ones, above all on diamond, SiC and nitrides. Our DFT code often warns that a k-mesh, which is shifted off Γ, lacks the crystal's symmetry. For 107 bulk crystals with that warning, the HSE06 gaps were within 0.1 eV of VASP's. Its effect on the slabs is untested.", "warnings": ["Nothing tests how far the two crystals would react in time, or whether this interface could be grown. Other faces, endings or oxygen contents can give very different values."], "substrate": {"formula": "KLaO2", "space_group": "R-3m", "lattice_lengths_A": [3.703, 3.703, 18.497], "face": "(10-14)", "cells_in_the_ending": 1, "outer_planes_before_relaxing": "KLaO, O at 0.4 Å, KLaO at 2.8 Å", "on_the_relaxed_bare_face": "each element's outermost atom lies at a depth of 0.0 Å for K, 0.1 Å for O and 0.1 Å for La", "hse06_gap_eV": 5.13, "r2scan_rvv10_gap_without_spin_orbit_coupling_eV": 4.18, "spin_orbit_coupling_included": true, "bare_ionisation_energy_eV": 4.74, "bare_electron_affinity_eV": -0.39}, "film": {"formula": "Pt3Ge", "space_group": "I4/mcm", "lattice_lengths_A": [5.519, 5.519, 7.98], "face": "(112)", "cells_in_the_ending": 1, "outer_planes_before_relaxing": "Ge, Pt at 0.3 Å, Pt₄ at 1.4 Å, Pt at 2.5 Å (the cut goes through a plane of Ge₂, and leaves it partly filled, with Ge)", "on_the_relaxed_bare_face": "each element's outermost atom lies at a depth of 0.0 Å for Ge and 0.6 Å for Pt", "note": "The lattice lengths are the unstrained crystal's, and the bare levels the strained film's.", "bare_work_function_eV": 5.17}, "fit": "2 cells of Pt₃Ge(112) on 3 of KLaO₂(10-14), with [1-10] along [20-2-1], in 83.4 Å² and 164 atoms; the film is strained by −0.5% and −3.9% in the plane and +4.4% along its normal", "values": {"electron_barrier_eV": 2.66, "hole_barrier_eV": 2.47, "work_of_separation_J_per_m2": 1.34, "shortest_distance_across_A": 1.81, "interface_dipole_eV": 2.9}, "standard_errors": {}, "definitions": {"electron_barrier_eV": "The substrate's conduction edge less the Fermi level.", "hole_barrier_eV": "The Fermi level less the substrate's valence edge.", "work_of_separation_J_per_m2": "The energy to part the interface into two relaxed slabs, with the film still strained.", "shortest_distance_across_A": "The shortest distance between an atom of the substrate and one of the film.", "interface_dipole_eV": "How far joining raises the film's levels against the substrate's, from where a common vacuum level puts them."}, "search": ["the learned potential PET-MAD, with D3's dispersion, relaxed 32 placings of 3 pairs of endings, and has a work of separation of 1.45 J/m² for this one", "KLaO₂ ends, before relaxing and in one cell of its face, in KLaO, O at 0.4 Å, KLaO at 2.8 Å", "Pt₃Ge ends, before relaxing and in one cell of its face, in Ge, Pt at 0.3 Å, Pt₄ at 1.4 Å, Pt at 2.5 Å (the cut goes through a plane of Ge₂, and leaves it partly filled, with Ge)"], "other_endings": ["in the same DFT with Pt₃Ge ending in Pt₂, Pt at 1.1 Å, Ge₂ at 1.4 Å, Pt at 1.7 Å (the cut goes through a plane of Pt₄, and leaves it partly filled, with Pt₂), which ranks 0.14 J/m² behind: electron barrier 2.77 eV, hole barrier 2.36 eV, dipole +2.91 eV and work of separation 1.23 J/m², with a bare work function of 5.29 eV for Pt₃Ge and Pt–O nearest across (its joined cell's furthest atom, of Pt, moved 0.91 Å; less sure, for a rearranged bare slab)", "in the same DFT with Pt₃Ge ending in Ge₂, Pt at 0.3 Å, Pt₄ at 1.4 Å, Pt at 2.5 Å, which ranks 0.26 J/m² behind: electron barrier 2.29 eV, hole barrier 2.84 eV, dipole +2.98 eV and work of separation 1.18 J/m², with a bare work function of 4.88 eV for Pt₃Ge and Ge–O nearest across (its joined cell's furthest atom, of Ge, moved 0.67 Å)"], "bonding": "shortest distance across 1.81 Å (Ge–O, the film's atom first); contacts within 1.17 times their covalent radii and 0.7 Å of both atoms' shortest: Ge–O 2.4 per nm² at 1.81–1.82 Å, Pt–La 6.0 per nm² at 3.19–3.68 Å, Pt–K 6.0 per nm² at 3.25–3.66 Å", "structure": {"cell_A": [[0.0, 7.503, 0.0], [-11.11, 0.0, 0.0], [0.0, 0.0, 46.08]], "symbols": "O K La O O K La O O K La O O K La O O K La O O K La O O K La O O K La O O K La O O K La O O K La O O K La O O K La O O K La O O K La O O K La O O K La O O K La O O K La O O K La O O K La O Ge Pt Pt Pt Pt Pt Pt Ge Ge Pt Pt Pt Pt Pt Pt Ge Ge Pt Pt Pt Pt Pt Pt Ge Ge Pt Pt Pt Pt Pt Pt Ge Ge Pt Pt Pt Pt Pt Pt Ge Ge Pt Pt Pt Pt Pt Pt Ge Ge Pt Pt Pt Pt Pt Pt Ge Ge Pt Pt Pt Pt Pt Pt Ge Ge Pt Pt Pt Pt Pt Pt Ge Ge Pt Pt Pt Pt Pt Pt Ge", "substrate_atoms": 84, "positions_from_the_learned_potential_A": [[-5.56, 6.31, 7.07], [-3.7, 4.12, 6.97], [-3.7, 0.26, 7.13], [-5.56, 1.93, 7.32], [-7.4, 0.55, 9.47], [-5.55, 5.88, 9.73], [-5.56, 2.17, 9.67], [-3.7, 3.74, 9.91], [-5.55, 2.35, 12.15], [-3.7, 0.19, 12.34], [-3.7, 3.94, 12.34], [-5.55, 5.54, 12.54], [-7.41, 4.18, 14.78], [-5.55, 2.02, 14.98], [-5.55, 5.77, 14.98], [-3.7, 7.37, 15.17], [-5.55, 6.01, 17.42], [-3.7, 3.85, 17.61], [-3.7, 0.1, 17.61], [-5.55, 1.69, 17.81], [-7.41, 0.29, 20.03], [-5.53, 5.66, 20.37], [-5.58, 1.91, 20.28], [-3.7, 3.41, 20.46], [-5.63, 2.23, 22.6], [-7.4, 7.42, 23.12], [-7.43, 3.58, 23.08], [-5.38, 5.41, 23.15], [-1.85, 6.31, 7.07], [-11.11, 4.12, 6.97], [-0.0, 0.26, 7.13], [-1.85, 1.93, 7.32], [-3.7, 0.55, 9.47], [-1.85, 5.88, 9.73], [-1.85, 2.17, 9.67], [-0.0, 3.74, 9.91], [-1.85, 2.35, 12.15], [-0.0, 0.19, 12.34], [-0.0, 3.94, 12.34], [-1.85, 5.54, 12.54], [-3.7, 4.18, 14.78], [-1.85, 2.02, 14.98], [-1.85, 5.77, 14.98], [-0.0, 7.37, 15.17], [-1.85, 6.01, 17.42], [-0.0, 3.85, 17.61], [-0.0, 0.1, 17.61], [-1.85, 1.69, 17.81], [-3.69, 0.3, 20.02], [-1.85, 5.58, 20.15], [-1.85, 1.88, 20.23], [-0.01, 3.45, 20.44], [-1.83, 1.95, 22.71], [-3.38, 7.32, 22.87], [-3.62, 3.58, 22.94], [-1.88, 5.02, 22.59], [-9.26, 6.31, 7.07], [-7.4, 4.12, 6.97], [-7.41, 0.26, 7.13], [-9.26, 1.93, 7.32], [-11.11, 0.55, 9.47], [-9.26, 5.88, 9.73], [-9.26, 2.17, 9.67], [-7.41, 3.74, 9.91], [-9.26, 2.35, 12.15], [-7.41, 0.19, 12.34], [-7.41, 3.94, 12.34], [-9.26, 5.54, 12.54], [-11.11, 4.18, 14.78], [-9.26, 2.02, 14.98], [-9.26, 5.77, 14.98], [-7.41, 7.37, 15.17], [-9.26, 6.01, 17.42], [-7.41, 3.85, 17.61], [-7.41, 0.1, 17.61], [-9.26, 1.69, 17.81], [-11.1, 0.3, 20.02], [-9.26, 5.67, 20.34], [-9.24, 1.94, 20.25], [-7.41, 3.56, 20.57], [-9.23, 2.22, 22.57], [-0.0, 0.03, 22.84], [-0.1, 3.65, 22.91], [-9.44, 5.42, 23.24], [-8.47, 5.6, 39.11], [-0.08, 1.85, 38.43], [-9.64, 7.33, 37.81], [-9.64, 3.87, 37.81], [-1.32, 7.03, 37.85], [-1.32, 4.17, 37.86], [-2.39, 1.85, 36.84], [-0.02, 1.85, 36.08], [-10.95, 5.6, 36.44], [-8.45, 5.6, 36.03], [-1.08, 3.82, 34.94], [-1.07, 7.37, 34.94], [-9.4, 3.25, 34.92], [-9.4, 0.44, 34.93], [-10.39, 5.6, 33.72], [-7.96, 5.6, 33.6], [-8.15, 1.84, 33.31], [-0.16, 1.85, 33.22], [-9.42, 0.06, 32.0], [-9.41, 3.63, 32.0], [-1.08, 7.01, 32.0], [-1.08, 4.18, 32.0], [-2.0, 1.85, 30.78], [-10.7, 1.85, 30.72], [-10.9, 5.6, 30.4], [-8.45, 5.6, 30.27], [-1.07, 3.81, 29.05], [-1.07, 7.39, 29.04], [-9.45, 3.25, 29.1], [-9.45, 0.45, 29.12], [-10.38, 5.6, 27.94], [-7.89, 5.58, 27.69], [-7.66, 1.84, 28.07], [-0.05, 1.85, 27.31], [-9.14, 7.47, 26.33], [-9.13, 3.75, 26.29], [-0.71, 7.05, 25.97], [-0.7, 4.17, 25.99], [-1.86, 1.88, 25.01], [-9.9, 5.63, 25.01], [-2.92, 5.6, 39.11], [-5.63, 1.85, 38.43], [-4.09, 7.33, 37.81], [-4.09, 3.87, 37.81], [-6.88, 7.03, 37.85], [-6.88, 4.17, 37.86], [-7.95, 1.85, 36.84], [-5.57, 1.85, 36.08], [-5.39, 5.6, 36.44], [-2.9, 5.6, 36.03], [-6.63, 3.82, 34.94], [-6.63, 7.37, 34.94], [-3.85, 3.25, 34.92], [-3.85, 0.44, 34.93], [-4.84, 5.6, 33.72], [-2.41, 5.6, 33.6], [-2.6, 1.84, 33.31], [-5.72, 1.85, 33.22], [-3.86, 0.06, 32.0], [-3.86, 3.63, 32.0], [-6.64, 7.01, 32.0], [-6.64, 4.18, 32.0], [-7.56, 1.85, 30.78], [-5.1, 1.85, 30.68], [-5.22, 5.59, 30.54], [-2.81, 5.6, 30.28], [-6.56, 3.84, 29.13], [-6.56, 7.36, 29.14], [-3.76, 3.24, 29.1], [-3.76, 0.45, 29.1], [-4.69, 5.59, 28.06], [-2.15, 5.62, 27.48], [-2.53, 1.85, 27.33], [-5.26, 1.86, 27.22], [-3.53, 7.3, 26.17], [-3.53, 3.92, 26.15], [-6.36, 7.03, 26.32], [-6.36, 4.17, 26.26], [-7.47, 1.84, 25.64], [-5.01, 5.64, 24.93]], "relaxed_positions_A": [[-5.56, 6.31, 7.07], [-3.7, 4.12, 6.97], [-3.7, 0.26, 7.13], [-5.56, 1.93, 7.32], [-7.4, 0.55, 9.47], [-5.55, 5.88, 9.73], [-5.56, 2.17, 9.67], [-3.7, 3.74, 9.91], [-5.55, 2.35, 12.15], [-3.7, 0.19, 12.34], [-3.7, 3.94, 12.34], [-5.55, 5.54, 12.54], [-7.41, 4.18, 14.78], [-5.55, 2.02, 14.98], [-5.55, 5.77, 14.98], [-3.7, 7.37, 15.17], [-5.55, 6.01, 17.42], [-3.7, 3.85, 17.61], [-3.7, 0.1, 17.61], [-5.55, 1.69, 17.81], [-7.42, 0.31, 20.06], [-5.52, 5.68, 20.35], [-5.57, 1.92, 20.28], [-3.72, 3.44, 20.5], [-5.67, 2.23, 22.62], [-7.4, 7.52, 23.09], [-7.44, 3.62, 23.03], [-5.37, 5.46, 23.21], [-1.85, 6.31, 7.07], [-11.11, 4.12, 6.97], [-0.0, 0.26, 7.13], [-1.85, 1.93, 7.32], [-3.7, 0.55, 9.47], [-1.85, 5.88, 9.73], [-1.85, 2.17, 9.67], [-0.0, 3.74, 9.91], [-1.85, 2.35, 12.15], [0.0, 0.19, 12.34], [0.0, 3.94, 12.34], [-1.85, 5.54, 12.54], [-3.7, 4.18, 14.78], [-1.85, 2.02, 14.98], [-1.85, 5.77, 14.98], [0.0, 7.37, 15.17], [-1.85, 6.01, 17.42], [0.0, 3.85, 17.61], [0.0, 0.1, 17.61], [-1.85, 1.69, 17.81], [-3.71, 0.33, 20.04], [-1.85, 5.59, 20.16], [-1.86, 1.9, 20.22], [-0.01, 3.48, 20.49], [-1.84, 2.0, 22.72], [-3.38, 7.35, 22.86], [-3.62, 3.57, 22.95], [-1.89, 5.04, 22.62], [-9.26, 6.31, 7.07], [-7.4, 4.12, 6.97], [-7.41, 0.26, 7.13], [-9.26, 1.93, 7.32], [-11.11, 0.55, 9.47], [-9.26, 5.88, 9.73], [-9.26, 2.17, 9.67], [-7.41, 3.74, 9.91], [-9.26, 2.35, 12.15], [-7.41, 0.19, 12.34], [-7.41, 3.94, 12.34], [-9.26, 5.54, 12.54], [-11.11, 4.18, 14.78], [-9.26, 2.02, 14.98], [-9.26, 5.77, 14.98], [-7.41, 7.37, 15.17], [-9.26, 6.01, 17.42], [-7.41, 3.85, 17.61], [-7.41, 0.1, 17.61], [-9.26, 1.69, 17.81], [-11.1, 0.34, 20.04], [-9.29, 5.7, 20.33], [-9.25, 1.95, 20.26], [-7.42, 3.61, 20.62], [-9.21, 2.23, 22.59], [-0.04, 0.05, 22.88], [-0.12, 3.63, 22.94], [-9.46, 5.47, 23.29], [-8.38, 5.65, 39.15], [0.02, 1.9, 38.47], [-9.55, 7.37, 37.85], [-9.54, 3.92, 37.85], [-1.22, 7.08, 37.89], [-1.23, 4.21, 37.9], [-2.29, 1.9, 36.89], [0.08, 1.89, 36.12], [-10.85, 5.64, 36.48], [-8.36, 5.65, 36.08], [-0.98, 3.87, 34.99], [-0.98, 7.42, 34.98], [-9.3, 3.3, 34.97], [-9.3, 0.49, 34.97], [-10.29, 5.64, 33.76], [-7.86, 5.64, 33.64], [-8.05, 1.89, 33.35], [-0.06, 1.89, 33.26], [-9.32, 0.11, 32.04], [-9.32, 3.67, 32.04], [-0.99, 7.06, 32.04], [-0.98, 4.23, 32.04], [-1.91, 1.89, 30.82], [-10.6, 1.89, 30.74], [-10.82, 5.64, 30.45], [-8.37, 5.64, 30.33], [-1.02, 3.79, 29.0], [-1.01, 7.5, 29.01], [-9.34, 3.29, 29.12], [-9.34, 0.49, 29.12], [-10.34, 5.64, 28.0], [-7.87, 5.63, 27.75], [-7.49, 1.89, 28.15], [0.18, 1.9, 27.24], [-9.12, 7.5, 26.33], [-9.11, 3.79, 26.3], [-0.72, 7.06, 26.02], [-0.7, 4.24, 26.02], [-1.98, 1.9, 25.29], [-9.89, 5.66, 25.04], [-2.82, 5.65, 39.15], [-5.54, 1.9, 38.47], [-3.99, 7.37, 37.85], [-3.99, 3.92, 37.85], [-6.78, 7.08, 37.89], [-6.78, 4.21, 37.9], [-7.85, 1.9, 36.89], [-5.47, 1.89, 36.12], [-5.29, 5.64, 36.48], [-2.8, 5.65, 36.08], [-6.53, 3.87, 34.99], [-6.53, 7.42, 34.98], [-3.75, 3.3, 34.97], [-3.75, 0.49, 34.97], [-4.74, 5.64, 33.76], [-2.31, 5.64, 33.64], [-2.5, 1.89, 33.35], [-5.62, 1.89, 33.26], [-3.76, 0.11, 32.04], [-3.76, 3.67, 32.04], [-6.54, 7.06, 32.04], [-6.54, 4.23, 32.04], [-7.46, 1.89, 30.82], [-5.02, 1.89, 30.74], [-5.07, 5.64, 30.61], [-2.67, 5.65, 30.26], [-6.5, 3.9, 29.19], [-6.5, 7.39, 29.2], [-3.73, 3.29, 29.14], [-3.73, 0.5, 29.13], [-4.67, 5.64, 28.1], [-2.17, 5.66, 27.55], [-2.3, 1.9, 27.63], [-5.13, 1.9, 27.14], [-3.53, 7.3, 26.14], [-3.53, 4.0, 26.14], [-6.33, 7.07, 26.39], [-6.34, 4.22, 26.35], [-7.42, 1.88, 25.75], [-5.0, 5.67, 24.97]], "largest_force_eV_per_A": 0.076}, "run_times": ["structure search with the learned potential PET-MAD and D3 (164 atoms): 387 s on 16 vCPUs (AMD EPYC).", "r²SCAN+rVV10 potentials and edges of a bulk crystal in our DFT code (4 atoms): 4 s on 16 vCPUs (AMD EPYC).", "HSE06 band edges of a bulk crystal in our DFT code (4 atoms): 6 s on 16 vCPUs (AMD EPYC).", "r²SCAN+rVV10 relaxation of a slab in our DFT code, 7 runs (80 to 164 atoms): 58 to 1,516 s each on 16 vCPUs (AMD EPYC).", "r²SCAN+rVV10 single point of a slab in our DFT code, 3 runs (164 atoms): 441 to 582 s each on 60 vCPUs (AMD EPYC, Intel Xeon).", "r²SCAN+rVV10 single point of a slab in our DFT code, 4 runs (80 to 84 atoms): 147 to 213 s each on 16 vCPUs (AMD EPYC, Intel Xeon)."]}